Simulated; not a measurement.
{"reaction": "Mo(CH2CHCH2)Cp(CO)2 + AlCl3 → Mo(CH2CHCH2)Cl(CO)2 + AlCpCl2", "what": "Exchange of ligands in the gas: Cp on Mo changes places with Cl on the Al of AlCl3.", "abbreviations": {"Cp": "cyclopentadienyl, C5H5", "CH2CHCH2": "allyl"}, "about": "One reaction of two uncharged molecules in the gas. The first is a precursor for atomic layer or chemical vapour deposition, a fragment of one or the product of its earlier exchanges, and the other a co-reactant, etchant, by-product or radical that it may meet. Such reactions run where doses overlap, and are only analogues of those on a surface. The reaction was listed by rule, so the same pair may react faster in another way, and its molecules may never have been made. Each is taken as a monomer, though some, such as BH3 and many of Al's, dimerise. Formulas show which atoms are joined, and no multiple bonds.", "method": {"program": "PySCF 2.15.1, in Gaussian basis sets with density fitting. Elements beyond Kr have scalar-relativistic core potentials, and lighter ones no relativity.", "search": "The learned potential OrbMol-v2 searched each molecule's shapes, conformers and spins. It sought the path from random guesses with the bonds half made, and by drawing the free molecules together, and followed each saddle down on both sides. Isomers of one complex are taken to interconvert freely.", "structures": "The lowest few forms of each molecule and the lowest path's saddles were relaxed in ωB97X-D3(BJ), in def2-TZVP with def2-SVP on C and H. So were that path's intermediates, and the reactants' complex and the deepest one where the potential binds them by over 34 kJ/mol, in one whole spin. That functional also gave the harmonic vibrations (by finite differences), the dipoles, the Mayer bond orders and the Hirshfeld charges, whose free atoms are spherical, spin-restricted Hartree–Fock ones.", "energies": "Single points on those structures in def2-TZVPD, with no counterpoise correction. ωB97M-V is the main method, and each molecule has the spin that is lowest in it. Open shells are unrestricted, and so is a singlet saddle, pair's complex or molecule with a partly filled d shell, where ωB97X-D3(BJ) finds that lower. Those states were tested for stability only in that functional, from which the others start. The d⁰ molecules of Cr, Ru and Os were tested too, unless a doubt says otherwise, but are taken as open shells only where all four functionals prefer that by 8 kJ/mol or more, since exact exchange favours it. Other singlet molecules are restricted and untested. r²SCAN has no exact exchange, and usually puts barriers too low. Spin–orbit coupling is left out, but for the levels of free O, OH and halogen atoms, which are from separate first-order PBE0 runs in our DFT code.", "thermal_terms": "Ideal gases at 1 bar, of rigid rotors with unscaled harmonic vibrations, each in one conformer. The entropy of modes under about 100 cm⁻¹ is damped by Grimme's formula. All the methods share these terms.", "rates": "Transition-state theory from the free reactants over each saddle, with Eckart's tunnelling. That is in series with their meeting, as hard spheres 5 Å across, and with the products' parting, by detailed balance with such a meeting (or for a single product, with its falling apart at kT/h). They're forward rates, in the limit of high pressure, with any complex in a steady state. An error of 10 kJ/mol changes one eightfold at 300 °C. The shared entropies' error can be tenfold too, and isn't in the spread."}, "known_errors": ["Against measurements on small molecules, ωB97M-V missed three of our five marks. Its reaction enthalpies are off by 7 kJ/mol on average (8%) in 27 cases with no transition metal, which passed, and by 20 (24%) in 14 with one, which missed. Its 16 rates of abstraction are off threefold on average, which passed. Its 12 other rates are off twentyfold, and their changes between like cases by 106%, which missed. The worst are its only two of transition metals: Ti(NMe2)4 with NH3 is ten million times too slow, for no known reason, and Fe(CO)4 with H2, which changes spin, 20,000 times too fast. Its 20 activation energies are off by 7 kJ/mol (42%), which missed. In that order CCSD(T), which lacks that Ti case, is off by 6%, 16%, elevenfold, eightfold and 21%. Four more cases have no calculated rate. Nearly all the rates are of silanes and germanes, and none is of Mo, W, Ru, Rh or Ir, nor of an exchange between centres, a silylation, an addition to an oxo or a transfer of O.", "In 47 random cases with a rate, most of them small, a separate search from other random starts gave one over ten times higher in 1 (2%), by 300,000 times, and over ten times lower in 2.", "DFT refines only the potential's lowest saddle for a stage, unless that fails. "], "molecules": {"Mo(CH2CHCH2)Cp(CO)2": {"spin": "singlet", "reacting_bonds": ["Mo–C 2.29 Å, order 0.44; summed over that group's 5 donor atoms, 1.94"], "charges_e": ["Mo +0.38"], "dipole_D": 3.95, "symmetry_number": 1}, "AlCl3": {"spin": "singlet", "reacting_bonds": ["Al–Cl 2.07 Å, order 1.27"], "charges_e": ["Al +0.54"], "dipole_D": 0.0, "symmetry_number": 6}, "Mo(CH2CHCH2)Cl(CO)2": {"spin": "singlet", "reacting_bonds": ["Mo–Cl 2.30 Å, order 0.95"], "charges_e": ["Mo +0.48"], "dipole_D": 4.4, "symmetry_number": 1}, "AlCpCl2": {"spin": "singlet", "reacting_bonds": ["Al–C 2.19 Å, order 0.47; summed over that group's 5 donor atoms, 2.18"], "charges_e": ["Al +0.46"], "dipole_D": 4.17, "symmetry_number": 1}}, "reaction_enthalpy_at_298_K_kJ_mol": {"ωB97M-V": 171.4, "PW6B95-D3(BJ)": 158.1, "PBE0-D3(BJ)": 154.8, "r²SCAN-D4": 152.3, "range": "19.1 kJ/mol, 12% of their mean size", "signs": "agree"}, "of_which_zero_point_kJ_mol": -3.3, "ωB97M-V_reaction_free_energy_at_1_bar_kJ_mol": {"100 °C": 156.5, "200 °C": 152.7, "300 °C": 148.9, "400 °C": 145.2}, "paths": [{"whole_spin": "singlet", "tries": 80, "path": "The lowest found. A lower one may exist.", "stages": [{"imaginary_mode_cm-1": "76i", "enthalpy_over_the_free_reactants_at_298_K_kJ_mol": {"ωB97M-V": 30.5, "PW6B95-D3(BJ)": 22.7, "PBE0-D3(BJ)": 24.8, "r²SCAN-D4": 24.5, "range": "7.8 kJ/mol, 30% of their mean size", "signs": "agree"}, "of_which_zero_point_kJ_mol": 0.9, "entropy_at_298_K_J_mol_K": -185.7, "parting": ["Mo–C 2.37 Å, order 0.39; summed over that group's 5 donor atoms, 1.38", "Al–Cl 2.18 Å, order 0.81"], "forming": ["Mo–Cl 2.75 Å, order 0.44", "Al–C 1.99 Å, order 0.76; summed over that group's 5 donor atoms, 0.81"], "charge_on_the_first_reactants_atoms_e": 0.3, "structure_Å": "Mo 0.00 0.00 0.00; C -1.07 1.91 0.67; H -2.04 2.03 0.18; H -1.08 2.04 1.76; C 0.12 2.20 -0.02; H 1.02 2.50 0.53; C 0.19 1.85 -1.39; H 1.14 2.00 -1.92; H -0.71 1.93 -2.01; C 0.18 -0.51 2.49; H 0.03 0.27 3.23; C 1.51 -1.15 2.24; H 1.89 -1.68 3.13; C 1.18 -2.10 1.15; H 1.92 -2.71 0.62; C -0.19 -2.20 0.98; H -0.71 -2.91 0.34; C -0.82 -1.22 1.86; H -1.90 -1.12 2.02; C -1.85 -0.31 -0.42; O -2.95 -0.50 -0.72; C 0.24 -0.53 -1.91; O 0.29 -0.86 -3.00; Al 3.00 0.14 1.89; Cl 2.56 2.00 2.85; Cl 2.72 0.37 -0.26; Cl 4.90 -0.67 2.33"}, {"no_barrier": "On the potential the free products can fall together into an intermediate with both the old and the new bonds with no barrier. ωB97X-D3(BJ) single points at 25 places on that approach, from +9 to -174 kJ/mol over those molecules in their lowest spins, show none over 4 kJ/mol, though one between two of them wouldn't show, and that functional and basis tend to bind more than ωB97M-V does."}], "lowest_complexes_found": [{"what": "the reactants' complex", "enthalpy_over_the_free_reactants_at_298_K_kJ_mol": {"ωB97M-V": -104.3, "PW6B95-D3(BJ)": -105.5, "PBE0-D3(BJ)": -107.1, "r²SCAN-D4": -110.2, "range": "5.9 kJ/mol, 6% of their mean size", "signs": "agree"}, "entropy_at_298_K_J_mol_K": -176.4, "parting": ["Mo–C 2.30 Å, order 0.45; summed over that group's 5 donor atoms, 2.02", "Al–Cl 2.12 Å, order 1.09"], "forming": ["Mo–Cl 4.44 Å, order 0.02", "Al–C 4.10 Å, order 0.00"], "other_bonds_between_the_two": ["O–Al 1.90 Å, order 0.60"], "charge_on_the_first_reactants_atoms_e": 0.32}, {"what": "an intermediate with both the old and the new bonds", "enthalpy_over_the_free_reactants_at_298_K_kJ_mol": {"ωB97M-V": 3.2, "PW6B95-D3(BJ)": -7.9, "PBE0-D3(BJ)": -5.2, "r²SCAN-D4": -5.1, "range": "11.1 kJ/mol, of values near zero", "signs": "differ"}, "entropy_at_298_K_J_mol_K": -181.6, "parting": ["Mo–C 2.63 Å, order 0.34; summed over that group's 5 donor atoms, 0.56", "Al–Cl 2.18 Å, order 0.84"], "forming": ["Mo–Cl 2.58 Å, order 0.46", "Al–C 1.99 Å, order 0.78; summed over that group's 5 donor atoms, 1.04"], "other_bonds_between_the_two": ["Mo–Cl 2.66 Å, order 0.40"], "charge_on_the_first_reactants_atoms_e": 0.1}]}], "rates": {"°C": [100, 200, 300, 400], "log10_rate_constant_cm3_per_molecule_and_s": {"ωB97M-V": [-31.6, -26.5, -23.1, -20.8], "PW6B95-D3(BJ)": [-29.7, -25.0, -21.9, -19.8], "PBE0-D3(BJ)": [-29.2, -24.6, -21.6, -19.5], "r²SCAN-D4": [-28.9, -24.3, -21.4, -19.3], "range": [2.7, 2.2, 1.7, 1.5]}, "ωB97M-V_log10_chance_per_collision": [-21.9, -16.9, -13.6, -11.3], "ωB97M-V_limited_at_300_°C_by": "the products' parting, so this is only a ceiling, and the need to line up can make the real rate far lower", "ωB97M-V_tunnelling_factor_at_the_highest_saddle": [1.0, 1.0, 1.0, 1.0]}, "run_times": ["search over shapes, conformers and spins, with the learned potential OrbMol-v2, 4 runs (4 to 23 atoms): 13 to 249 s each on 4 vCPUs (AMD EPYC).", "ωB97X-D3(BJ) relaxations and vibrations, and single points in four functionals, in PySCF, 3 runs (13 to 23 atoms): 547 to 3,200 s each on 8 vCPUs (AMD EPYC, Intel Xeon).", "ωB97X-D3(BJ) relaxations and vibrations, and single points in four functionals, in PySCF (4 atoms): 68 s on 4 vCPUs (AMD EPYC).", "search for a reaction's path, with the learned potential OrbMol-v2 (27 atoms): 868 s on 16 vCPUs (Intel Xeon).", "ωB97X-D3(BJ) saddle search and vibrations, and single points in four functionals, in PySCF (27 atoms): 4,508 s on 32 vCPUs (AMD EPYC).", "ωB97X-D3(BJ) single points along a path, in PySCF (27 atoms): 2,451 s on 32 vCPUs (Intel Xeon).", "ωB97X-D3(BJ) relaxation of a complex, its vibrations, and single points in four functionals, in PySCF, 2 runs (27 atoms): 4,669 to 5,669 s each on 32 vCPUs (AMD EPYC, Intel Xeon)."]}